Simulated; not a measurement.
{"formula": "MgPdGa", "space_group": "Pnma", "property": "plasma frequency and Fermi velocity", "method": {"name": "r²SCAN", "program": "The DFT code and BoltzTraP2 26.3.1", "known_error": "In our tests on 28 metals, its plasma frequencies missed the measured ones by 13% in the median and were mostly too high, most of all in the magnets Fe and FeSn, at 1.7 and 2.6 times the measured."}, "notes": ["BoltzTraP2 interpolated the bands from 462 irreducible k-points. The sums over the Fermi surface are at 300 K, without spin–orbit coupling. The plasma frequency is Drude's, unscreened. All electrons are taken to have one mean free path λ, which isn't calculated. Correlations that make electrons heavier are left out."], "structure": {"cell": {"a": 5.84, "b": 4.175, "c": 8.09}, "sites": [["Mg", "4c", 0.0563, 0.25, 0.1553], ["Pd", "4c", 0.2633, 0.25, 0.833], ["Ga", "4c", 0.1488, 0.25, 0.5267]], "relaxed_in": "r²SCAN", "starting_structure": "a guess, made by putting other elements into another crystal's structure, and relaxing or resizing it with learned potentials"}, "values": {"plasma_frequency_eV": 5.24, "rms_fermi_velocity_1e5_m_per_s": 7.63, "resistivity_times_mean_free_path_1e-16_ohm_m2": 14.4, "lowest_plasma_frequency_eV": 4.01, "highest_plasma_frequency_eV": 6.59, "resistivity_times_mean_free_path_along_best_axis_1e-16_ohm_m2": 9.14, "resistivity_times_mean_free_path_along_worst_axis_1e-16_ohm_m2": 23.4}, "ground_state": {"method": "r²SCAN", "program": "dft", "energy_above_hull_meV_per_atom": 0, "magnetic_order": "none"}, "notes_on_the_results": {"notes": ["The plasma frequency is 6.59 eV along b, 4.79 along c and 4.01 along a, with a root mean square of 5.24. On their own k-mesh, these sums have 0.30 states per eV and atom at the Fermi level.", "The resistivity times λ is 9.14 × 10⁻¹⁶ Ω m² along b, 17.8 along c and 23.4 along a, with a harmonic mean of 14.4."]}, "run_times": {"this_property": ["r²SCAN single point with band energies, 5 runs (12 atoms, 240 k-points): from 9 s (bands at 84 k-points) to 24 s (bands at 320 k-points) on 16 vCPUs (AMD EPYC), summing to 84 s.", "BoltzTraP2, band interpolation and Boltzmann transport, 3 runs (12 atoms, 8 bands): from 7 s (84 irreducible k-points) to 10 s (462 irreducible k-points) on 4 vCPUs (AMD EPYC), summing to 26 s.", "Together these used 24 vCPU-minutes."]}}